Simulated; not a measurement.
{"formula": "Au2(Se6)(AsF6)2", "space_group": "P-1", "property": "orbital make-up of the electronic states", "method": {"name": "r²SCAN+rVV10, with Löwdin's projections of the states", "program": "our DFT code", "known_error": "In our tests on 61 crystals, our DFT code and VASP agreed within 0.05 eV on a centre and 1 point on a share nine times in ten, but another choice of orbitals often changes a share by 10 to 60% of itself, and typically moves a centre by 0.1 eV, or by 0.3 for an early metal's d and 0.7 for a metal's p."}, "notes": ["Our DFT code projects the states on free atoms' orbitals, made orthogonal by Löwdin's method, and our own script averages over energy, so counts and shares are approximate.", "A shell's centre is the mean energy of the middle 80% of its filled states, over all its element's atoms, and its marks are the means around their 10% and 90% points. Its count includes its share of the bonds, so a formally empty shell has one too.", "What a shell has below the lowest energy that is counted, as in the 2s bands of N, O and F, is left out, so its count can be short.", "Energies are from the valence-band top, and states are counted down to −12 eV, or −17 for As 4s. A shell may have gaps between its marks, so its centre is a mean and needn't be a level. Weight in a distant band can pull a mark far out, and the centre too.", "The shares of the highest filled and the lowest empty state are means over any states that are degenerate with them. Those within 0.3 eV can differ, since a flatter band nearby can outweigh that state.", "The rest of the states lies in shells that aren't named, such as most elements' outer s, or in no orbital, as between the atoms. Most metals' empty p shells aren't projected on, so their neighbours' counts and shares take in part of that weight.", "These states are calculated without spin–orbit coupling, which would split Au 5d and Se 4p.", "The remaining notes are on the crystal's structure and ground state.", "In our tests on compounds of Rh, Ir, Pd, Pt or Au with oxygen or a halogen, the gap in r²SCAN+rVV10 was typically 30 to 50% narrower than HSE06's, which may itself be too wide."], "values": {"filled_shells": {"Au 5d": {"electrons_per_atom": 9.6, "centre_eV": -2.56, "lower_mark_eV": -4.6, "upper_mark_eV": -1.5}, "As 4s": {"electrons_per_atom": 0.6, "centre_eV": -11.22, "lower_mark_eV": -11.3, "upper_mark_eV": -11.1}, "As 4p": {"electrons_per_atom": 0.9, "centre_eV": -7.46, "lower_mark_eV": -7.6, "upper_mark_eV": -6.7}, "Se 4p": {"electrons_per_atom": 3.7, "centre_eV": -3.41, "lower_mark_eV": -5.9, "upper_mark_eV": -0.7}, "F 2p": {"electrons_per_atom": 5.6, "centre_eV": -4.64, "lower_mark_eV": -7.6, "upper_mark_eV": -3.1}}, "shares_within_0.3_eV_of_the_valence_band_top_percent": {"Se 4p": 72, "Au 5d": 18, "F 2p": 2, "the rest": 9}, "shares_within_0.3_eV_of_the_conduction_band_bottom_percent": {"Se 4p": 83, "Au 5d": 2, "F 2p": 2, "the rest": 12}, "shares_of_the_highest_filled_state_percent": {"Se 4p": 81, "Au 5d": 14, "F 2p": 1, "the rest": 4}, "shares_of_the_lowest_empty_state_percent": {"Se 4p": 87, "F 2p": 2, "the rest": 10}}, "structure": {"cell": {"a": 5.499, "b": 8.812, "c": 9.092, "alpha": 58.27, "beta": 82.09, "gamma": 85.14}, "sites": [["Au", "1a", 0, 0, 0], ["Au", "1e", 0.5, 0.5, 0], ["As", "2i", 0.0201, 0.7002, 0.6093], ["Se", "2i", 0.341, 0.0258, 0.7795], ["Se", "2i", 0.3846, 0.2221, 0.0364], ["Se", "2i", 0.4569, 0.7402, 0.2351], ["F", "2i", 0.0501, 0.5155, 0.2163], ["F", "2i", 0.0924, 0.3474, 0.5314], ["F", "2i", 0.1015, 0.9087, 0.4309], ["F", "2i", 0.1228, 0.7496, 0.7527], ["F", "2i", 0.2718, 0.2235, 0.3564], ["F", "2i", 0.314, 0.6248, 0.5778]], "relaxed_in": "r²SCAN+rVV10", "starting_structure": "a guess, made by putting other elements into another crystal's structure, and relaxing or resizing it with learned potentials"}, "ground_state": {"method": "r²SCAN+rVV10", "program": "our DFT code", "energy_above_hull_meV_per_atom": 0, "magnetic_order": "none"}, "run_times": {"this_property": ["Our DFT code, r²SCAN+rVV10 single point with density of states (22 atoms, 80 k-points, 560-point k-mesh for the density of states): 92 s on 16 vCPUs (Intel Xeon)."]}}